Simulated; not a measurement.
{"property": "nucleation of a metal on a surface: a small cluster, flat against heaped", "metal": "Zn", "atoms": 4, "substrate": "Ru(0001), with a full layer of H in fcc hollows", "series": ["Zn clusters on Ru(0001), with a full layer of H in fcc hollows, by the number of atoms", "Clusters of 4 atoms on Ru(0001), with a full layer of H in fcc hollows, by the metal", "Clusters of 4 Zn atoms, by the substrate"], "slab": "The slab was cut from the bulk crystal, with 4 atomic layers. The lowest 2 are held at the bulk's places. Its cell has 80 atoms.", "method": "Plane-wave PAW DFT, with a dipole correction, a 3×3 k-mesh and 0.15 eV of Gaussian smearing, from which the energies are extrapolated to none. r²SCAN+rVV10 (cutoff 510 eV) chose the structures. RPBE (510 eV) and PBEsol (510 eV) relaxed those again wherever they give a value, with no wider search. All are on r²SCAN+rVV10's lattice. In the DFT code each final energy had a search for lower electronic states with collinear spins, which doesn't try every magnetic order. There is no spin–orbit, zero-point or thermal term, and no vibrations were calculated. The free atom is in each method's lowest state, which needn't be the real atom's.", "search": "The learned potentials PET-MAD-S v1.6.0 and PET-OMat-S v1.0.0 (with D3) and a third one relaxed 450 random, grown and altered starts, and any that split or came within 4.3 Å of its periodic image was dropped. r²SCAN+rVV10 at 450 eV on a 2×2 k-mesh shifted off Γ began to relax 23 of their low structures, and went on with 9, of which 4 had the full settings. A potential also chose some of the relaxations' steps, but every structure here ends on DFT's own forces (at most 0.06 eV/Å, or 0.08 in the other relaxed methods).", "definitions": "A cluster is heaped if an atom sits on top of others, or stands over 1.2 Å above one and clearly further from the slab, so an upright one counts. Any other is called flat, and can be tilted, puckered or even three-dimensional. Either may be a saddle. One under which a bond of the slab has parted counts apart, as reacted. Reactions, alloying and defects weren't searched for. But for their difference, the energies are of the lower of flat and heaped, and a positive binding is a gain.", "known_errors": "This method missed our own marks against measurements. In r²SCAN+rVV10, dimers' binding on metals had a median error of 47% (0.09 eV; always guessing the measured median gives 34%), too strong in 6 of 14, with the right sign in 10 of 11 changes over 0.1 eV. Lone atoms' binding, nearly all on metals, had a median error of 26% (0.53 eV; always guessing the measured median gives 15%), too strong in 21 of 26, with the right sign in 48 of 62 changes over 0.1 eV. Whether the flat cluster of six is the lower gave the observed wetting in 50 of 59 pairs, and wrongly said 'wets' in 9 and 'does not wet' in 0, while guessing that metals alone are wetted gets 50. No nitride, silica or passivated face was among these. A search of twice the effort from another seed, on 25 random pairs of this sort, ended over 0.1 eV lower for 8 of 129 structures and as much higher for 1 (by at most 1.2 eV, or 11% of that one's binding against free atoms). It found 6 forms that the first hadn't, and missed 3. With a denser mesh (and a metal one layer thicker) or a wider sheet, the binding per atom of 12 clusters of four against free atoms moved by at most 0.09 eV (2%). Heaped less flat moved by at most 0.11 eV (10% of its mean size), but for one case whose new search missed the lowest heap, by 2.0 eV.", "doubts": ["Some of these results are doubtful; see the notes after them."], "energies_eV": {"heaped less flat, for the whole cluster (positive if flat is lower)": {"r²SCAN+rVV10": 0.38, "RPBE": 0.03, "PBEsol": 0.46}, "binding per atom, against lone adatoms": {"r²SCAN+rVV10": 0.51, "PBEsol": 0.47}, "binding of the last atom, against a lone adatom": {"r²SCAN+rVV10": 0.6, "PBEsol": 0.53}, "energy per atom over the bulk metal": {"r²SCAN+rVV10": 0.47, "RPBE": 0.46, "PBEsol": 0.42}, "binding per atom, against free atoms": {"r²SCAN+rVV10": 1.21, "RPBE": 0.29, "PBEsol": 1.16}, "binding against two clusters, of 2 and 2 atoms": {"r²SCAN+rVV10": 0.65, "RPBE": 0.39}}, "agreement_on_the_sign": {"heaped less flat, for the whole cluster (positive if flat is lower)": "too close to tell, as a value is within 0.05 eV of zero", "binding per atom, against lone adatoms": "all 2 methods agree"}, "reacted_over_the_lowest_intact_in_r²SCAN+rVV10_eV": 0.08, "structures_in_r²SCAN+rVV10": {"surface_cell_ang": [[10.79, 0.0], [-5.39, 9.34]], "flat": {"shape": "planar", "raised_atoms": 0, "distances_between_neighbours_ang": [2.54, 2.54, 2.56, 2.57, 2.57], "each_atom's_nearest_in_the_slab_ang": ["H 2.03, H 2.09, Ru 2.68, Ru 2.71, Ru 2.80", "H 2.03, H 2.03, H 2.10, Ru 2.70, Ru 2.72, Ru 2.72", "H 2.03, H 2.20, H 2.20, Ru 2.59, Ru 2.62, Ru 2.62", "H 2.03, H 2.09, Ru 2.67, Ru 2.71, Ru 2.80"], "heights_over_the_clean_slab's_highest_atom_but_H_ang": [2.23, 2.21, 2.09, 2.23], "largest_move_of_a_slab_atom_but_H_ang": 0.12, "bader_charge_e": 1.25, "atoms'_Hirshfeld_moments_muB": [0.0, 0.0, 0.0, 0.0], "moment_of_the_cell_muB": 0.0, "work_function_eV": 4.31, "binding_within_the_cluster_lifted_off_and_frozen_eV": 0.37, "binding_of_that_frozen_cluster_to_the_slab_eV": 4.48, "distance_to_its_periodic_image_ang": 7.3, "atoms_from_its_middle_ang": ["Zn 1.28 -0.01 0.04", "Zn 0.00 2.22 0.02", "Zn 0.00 -2.20 -0.10", "Zn -1.28 -0.01 0.04"], "nearest_slab_atoms_ang": ["H -1.38 3.20 -1.09", "H 1.38 3.20 -1.09", "H 0.00 -3.97 -1.09", "H -2.85 0.68 -1.06", "H 2.85 0.68 -1.06", "H 0.00 0.71 -1.45", "H 2.03 -2.01 -0.93", "H -2.03 -2.01 -0.93", "Ru 0.00 -0.84 -2.31", "Ru 1.35 -3.16 -2.13", "Ru -1.35 -3.16 -2.13", "Ru -2.70 -0.83 -2.08", "Ru 2.70 -0.83 -2.07", "Ru 0.00 3.87 -2.11", "Ru 1.41 1.53 -2.19", "Ru -1.41 1.53 -2.19", "H 0.00 5.38 -1.11", "H 2.64 -4.00 -1.17", "H -2.64 -4.00 -1.17", "H -4.07 -1.55 -1.13", "H 4.07 -1.55 -1.13"]}, "heaped": {"shape": "three-dimensional", "raised_atoms": 1, "distances_between_neighbours_ang": [2.37, 2.49, 2.49, 2.55], "each_atom's_nearest_in_the_slab_ang": ["H 2.33", "H 1.97, H 2.04, H 2.20, Ru 2.66, Ru 2.67, Ru 2.68", "H 2.20, H 2.22, H 2.22, Ru 2.54", "H 1.97, H 2.04, H 2.20, Ru 2.66, Ru 2.67, Ru 2.68"], "heights_over_the_clean_slab's_highest_atom_but_H_ang": [3.5, 2.18, 2.58, 2.18], "largest_move_of_a_slab_atom_but_H_ang": 0.06, "bader_charge_e": 1.1, "atoms'_Hirshfeld_moments_muB": [0.0, 0.0, 0.0, 0.0], "moment_of_the_cell_muB": 0.0, "work_function_eV": 4.19, "binding_within_the_cluster_lifted_off_and_frozen_eV": 0.58, "binding_of_that_frozen_cluster_to_the_slab_eV": 3.89, "distance_to_its_periodic_image_ang": 6.9, "atoms_from_its_middle_ang": ["Zn 0.25 -0.15 0.89", "Zn -0.56 1.80 -0.43", "Zn 2.15 -1.24 -0.03", "Zn -1.84 -0.41 -0.43"], "nearest_slab_atoms_ang": ["H -3.28 0.32 -1.56", "H -1.92 2.69 -1.56", "H -1.87 -2.12 -1.54", "H 0.90 2.68 -1.54", "H 0.08 -0.04 -1.44", "H 3.55 -2.05 -1.52", "H 2.22 0.33 -1.59", "H 0.83 -2.09 -1.59", "Ru 2.23 -1.29 -2.57", "Ru -1.88 1.08 -2.62", "Ru 0.84 1.07 -2.57", "Ru -0.50 -1.26 -2.57", "Ru -3.22 -1.27 -2.55", "Ru -0.50 3.42 -2.55", "H -4.53 -2.03 -1.54", "H -0.51 4.94 -1.54"]}, "reacted": {"shape": "planar", "distances_between_neighbours_ang": [2.44, 2.49, 2.51, 2.57], "each_atom's_nearest_in_the_slab_ang": ["H 2.00, H 2.25, Ru 2.60, Ru 2.62, Ru 2.64", "H 2.28, H 2.33, H 2.33, Ru 2.66, Ru 2.68, Ru 2.77", "H 2.04, H 2.10, H 2.28, Ru 2.59, Ru 2.61, Ru 2.66", "H 2.04, H 2.09, H 2.29, Ru 2.57, Ru 2.62, Ru 2.71"], "heights_over_the_clean_slab's_highest_atom_but_H_ang": [2.1, 2.2, 2.1, 2.13], "slab_bonds_parted": {"H–Ru": 1}, "largest_move_of_a_slab_atom_but_H_ang": 0.11, "bader_charge_e": 1.26, "atoms'_Hirshfeld_moments_muB": [0.0, 0.0, 0.0, 0.0], "moment_of_the_cell_muB": 0.0, "work_function_eV": 4.31, "distance_to_its_periodic_image_ang": 5.8, "atoms_from_its_middle_ang": ["Zn -1.01 -1.58 -0.03", "Zn 0.38 0.51 0.06", "Zn -2.19 0.61 -0.03", "Zn 2.82 0.47 0.00"], "nearest_slab_atoms_ang": ["H -1.05 -3.32 -1.03", "H 3.65 -1.19 -0.84", "H -3.77 1.43 -1.03", "H 4.38 1.42 -1.03", "H -1.02 2.13 -0.86", "H -3.07 -1.32 -0.89", "H 1.11 -1.38 -0.98", "H 1.63 2.21 -0.91", "Ru 1.63 -0.15 -2.19", "Ru -2.38 2.20 -2.07", "Ru 0.32 -2.50 -2.07", "Ru -1.02 -0.14 -2.24", "Ru 4.33 -0.18 -2.04", "Ru -2.39 -2.49 -2.07", "Ru -3.72 -0.15 -2.06", "Ru 0.31 2.17 -2.04", "Ru 3.01 2.20 -2.09", "H 5.71 -0.76 -1.06", "H -2.44 3.75 -1.09", "H 1.63 -3.33 -1.08", "H -3.69 -3.32 -1.08"]}}, "lone_adatom": {"binding_against_the_free_atom_eV": {"r²SCAN+rVV10": 0.7, "PBEsol": 0.69}, "in_r²SCAN+rVV10": {"each_atom's_nearest_in_the_slab_ang": ["H 1.98, H 1.98, H 1.98, Ru 2.61, Ru 2.61, Ru 2.61"], "heights_over_the_clean_slab's_highest_atom_but_H_ang": [2.09], "largest_move_of_a_slab_atom_but_H_ang": 0.05, "bader_charge_e": 0.46, "atoms'_Hirshfeld_moments_muB": [0.0], "moment_of_the_cell_muB": 0.0, "work_function_eV": 4.58}}, "free_atom's_unpaired_electrons": {"r²SCAN+rVV10": 0.0, "RPBE": 0.0, "PBEsol": 0.0}, "bulk_metal_cohesive_energy_eV": {"r²SCAN+rVV10": 1.69, "RPBE": 0.74, "PBEsol": 1.58}, "clean_slab_in_r²SCAN+rVV10": {"work_function_eV": 5.06}, "other_runs": "Those of the lone adatom, the clean slab and the other references are in this pair's record of two atoms, and each smaller cluster's in its own.", "notes_on_the_results": {"doubts": ["With 4 Zn a learned potential gave a lower structure that came too near its periodic image, such as an endless chain, so a larger cell may hold a lower and longer shape."]}, "run_times": ["relaxations with a learned potential, and not DFT, 5 runs (84 atoms): 1 to 17 s each on one shared H100.", "search for a cluster's structures on the learned potential PET-MAD-S v1.6.0 (84 atoms): 307 s on 8 vCPUs (Intel Xeon).", "search for a cluster's structures on the learned potential PET-OMat-S v1.0.0 (84 atoms): 194 s on 8 vCPUs (Intel Xeon).", "r²SCAN+rVV10 points of a first look at a cluster, in the DFT code, 10 runs (84 atoms): 10 to 11 s each on one H100.", "r²SCAN+rVV10 points of a first look at a cluster (first steps chosen on PET-MAD-S v1.6.0, corrected to them), in the DFT code, 6 runs (84 atoms): 18 to 30 s each on one H100.", "r²SCAN+rVV10 points of a first look at a cluster (first steps chosen on PET-OMat-S v1.0.0, corrected to them), in the DFT code, 7 runs (84 atoms): 16 to 18 s each on one H100.", "r²SCAN+rVV10 points that relax a cluster (first steps chosen on PET-MAD-S v1.6.0, corrected to them), in the DFT code, 4 runs (84 atoms): 15 to 20 s each on one H100.", "r²SCAN+rVV10 points that relax a cluster, with the search for lower states (first steps chosen on PET-MAD-S v1.6.0, corrected to them), in the DFT code, 2 runs (84 atoms): 49 to 54 s each on one H100.", "r²SCAN+rVV10 points that relax a cluster, with the search for lower states, in the DFT code (84 atoms): 41 s on one H100.", "r²SCAN+rVV10 points that relax a cluster, with the search for lower states (first steps chosen on PET-OMat-S v1.0.0, corrected to them), in the DFT code (84 atoms): 56 s on one H100.", "RPBE points that relax a cluster, with the search for lower states (first steps chosen on PET-MAD-S v1.6.0, corrected to them), in the DFT code (84 atoms): 36 s on one H100.", "PBEsol points that relax a cluster, with the search for lower states (first steps chosen on PET-MAD-S v1.6.0, corrected to them), in the DFT code (84 atoms): 35 s on one H100.", "r²SCAN+rVV10 single points of a cluster lifted off its slab, with the search for lower states, in the DFT code, 2 runs (4 atoms): 10 s each on one H100.", "RPBE points that relax a cluster, with the search for lower states (first steps chosen on PET-OMat-S v1.0.0, corrected to them), in the DFT code (84 atoms): 28 s on one H100.", "PBEsol points that relax a cluster, with the search for lower states (first steps chosen on PET-OMat-S v1.0.0, corrected to them), in the DFT code (84 atoms): 29 s on one H100."]}